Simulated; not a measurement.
{"property": "segregation of a dopant, solute or vacancy to a planar fault", "host": "GaN", "host_structure": "wurtzite", "fault": "I1 stacking fault on (0 0 0 1)", "guest": "Zr on a site of Ga, at a charge of +1", "series": ["Guests on sites of Ga at the I1 stacking fault on (0 0 0 1) in wurtzite GaN"], "definition": "A segregation energy is that of the cell with the guest at a site, less that with it at the reference, 11.3 Å from the fault's middle. A negative one means that the fault binds the guest. The cell has a uniform background of opposite charge, and no free carriers. The record is for this charge alone, which needn't be the stable one. The fault is polar: in r²SCAN an electron's potential energy steps by −0.092 eV across it, as the height rises towards the cation face. So a positive guest lies 0.092 eV higher anywhere above the fault, until free carriers screen the step. Its energies are shifted to count from the crystal on the other side, with the repeated cell's own field taken out. Every method takes r²SCAN's step, so they agree more than they otherwise would.", "method": "r²SCAN, with plane waves and PAW, in a fixed periodic cell of 216 sites, in which the faults lie 23 Å apart and the guest 11.0 Å from its images. The learned potential PET-MAD, which knows no charge, relaxed 24 starts, with the guest or its neighbours pushed off each site. r²SCAN relaxed every atom, from each ideal site, shaken and without symmetry. The plane waves faded out smoothly about a cutoff of 510 eV, with Gaussian smearing of 0.01 eV, and energies are taken to zero width. The k-mesh was 2×2×1, shifted off Γ. The DFT code's search for lower electronic states ran on each final structure, and included magnetic ones. HSE06 and PBEsol repeated the main sites as single points on r²SCAN's structures, at 480 and 480 eV. The structures were scaled by 1.000 for PBEsol, which brings the pure host to that functional's own volume. There is no spin–orbit coupling, and no vibration or temperature. Neighbours are listed out to 2.37 Å, or to 1.22 times the nearest one's distance if that is more.", "known_errors": "No segregation energy has been checked against a measurement. Wider or longer cells moved ten guests' energies by 0.003 eV (3%) on average, and at most by 0.019. A search with about three times the starts, and harder shakes, changed one of 32 cases drawn at random by over 0.01 eV: an interstitial H, by 0.08. None of those guests had a lone pair.", "segregation_energy_on_the_site_nearest_the_fault's_middle_eV": {"r2SCAN": 0.034, "HSE06": 0.03, "PBEsol": 0.04}, "agreement": "The methods agree on the sign. They span 0.01, or 29% of their mean size.", "lowest_site_near_the_fault": {"height_ang": -3.57, "segregation_energy_eV": {"r2SCAN": 0.006, "HSE06": 0.003, "PBEsol": 0.009}}, "sites": [{"height_ang": -0.98, "segregation_energy_eV": {"r2SCAN": 0.034, "HSE06": 0.03, "PBEsol": 0.04}, "r2SCAN": {"without_the_guest": {"stacking": "cubic", "neighbours_ang": "3 N at 1.946, 1 N at 1.955", "bader_charge_e": 1.66}, "neighbours_ang": "3 N at 2.051, 1 N at 2.070", "move_off_the_site_ang": 0.06, "bader_charge_e": 2.31, "gap_on_a_mesh_that_misses_the_band_edges_eV": 2.94}}, {"height_ang": 1.62, "segregation_energy_eV": {"r2SCAN": 0.2, "HSE06": 0.196, "PBEsol": 0.189}, "r2SCAN": {"without_the_guest": {"stacking": "hexagonal", "neighbours_ang": "3 N at 1.947, 1 N at 1.953", "bader_charge_e": 1.66}, "neighbours_ang": "4 N at 2.051", "move_off_the_site_ang": 0.01, "bader_charge_e": 2.3, "gap_on_a_mesh_that_misses_the_band_edges_eV": 2.92}}, {"height_ang": -3.57, "segregation_energy_eV": {"r2SCAN": 0.006, "HSE06": 0.003, "PBEsol": 0.009}, "r2SCAN": {"without_the_guest": {"stacking": "hexagonal", "neighbours_ang": "3 N at 1.946, 1 N at 1.953", "bader_charge_e": 1.67}, "neighbours_ang": "3 N at 2.052, 1 N at 2.063", "move_off_the_site_ang": 0.06, "bader_charge_e": 2.32, "gap_on_a_mesh_that_misses_the_band_edges_eV": 2.97}}, {"height_ang": 4.21, "segregation_energy_eV": {"r2SCAN": 0.1}, "r2SCAN": {"without_the_guest": {"stacking": "hexagonal", "neighbours_ang": "3 N at 1.946, 1 N at 1.953", "bader_charge_e": 1.67}, "neighbours_ang": "3 N at 2.052, 1 N at 2.061", "move_off_the_site_ang": 0.06, "bader_charge_e": 2.32, "gap_on_a_mesh_that_misses_the_band_edges_eV": 2.92}}, {"height_ang": 9.39, "segregation_energy_eV": {"r2SCAN": 0.093}, "r2SCAN": {"without_the_guest": {"stacking": "hexagonal", "neighbours_ang": "3 N at 1.946, 1 N at 1.953", "bader_charge_e": 1.67}, "neighbours_ang": "3 N at 2.052, 1 N at 2.062", "move_off_the_site_ang": 0.06, "bader_charge_e": 2.32, "gap_on_a_mesh_that_misses_the_band_edges_eV": 2.96}}, {"height_ang": -11.35, "role": "the reference", "stands_at_eV": 0.0, "r2SCAN": {"without_the_guest": {"stacking": "hexagonal", "neighbours_ang": "3 N at 1.946, 1 N at 1.953", "bader_charge_e": 1.67}, "neighbours_ang": "3 N at 2.052, 1 N at 2.062", "move_off_the_site_ang": 0.06, "bader_charge_e": 2.32, "gap_on_a_mesh_that_misses_the_band_edges_eV": 2.98}}], "clean_fault_r2SCAN": {"energy_mJ_per_m2": 25.0, "expansion_along_the_normal_ang": 0.005, "volume_for_each_site_ang3": 11.38}, "perfect_crystal_r2SCAN": {"space_group": "P6_3mc (186)", "unstrained_cell_to_which_the_indices_refer": {"a_ang": 3.184, "b_ang": 3.184, "c_ang": 5.184, "alpha": 90.0, "beta": 90.0, "gamma": 120.0}, "bulk_modulus_at_fixed_shape_and_sites_GPa": 197, "unstrained_gap_eV": 2.37}, "structures_r2SCAN": {"about": "The atoms are those nearest the guest, in Å from it, with z along the fault's normal.", "cell_ang": [[9.551, -5.514, 0.0], [0.0, 11.029, 0.0], [-1.592, 0.919, 23.334]], "at_a_height_of_-0.98_ang": ["Zr 0.000 0.000 0.000", "N 1.693 -0.977 -0.620", "N -1.693 -0.977 -0.620", "N 0.000 1.955 -0.620", "N 0.000 0.000 2.070", "N 0.000 0.000 -3.122", "Ga 1.633 -0.942 -2.592", "Ga -1.632 -0.942 -2.593", "Ga 0.000 1.885 -2.592", "Ga 1.626 2.809 0.061", "Ga 3.246 0.003 0.061", "Ga -1.620 -2.812 0.061", "Ga 1.620 -2.812 0.061", "Ga -3.245 0.003 0.061", "Ga -1.625 2.809 0.061", "Ga 0.000 -1.871 2.691", "Ga 1.621 0.936 2.691", "Ga -1.620 0.936 2.691"], "at_the_reference": ["Zr 0.000 0.000 0.000", "N -1.693 -0.977 -0.624", "N 1.693 -0.977 -0.624", "N 0.000 1.955 -0.624", "N 0.000 0.000 2.062", "N 0.000 0.000 -3.127", "Ga -1.632 -0.942 -2.596", "Ga 1.632 -0.942 -2.596", "Ga 0.000 1.885 -2.596", "Ga 1.623 2.811 0.058", "Ga 3.246 0.001 0.058", "Ga -1.622 -2.811 0.058", "Ga 1.623 -2.811 0.058", "Ga -3.245 0.001 0.058", "Ga -1.623 2.811 0.058", "Ga -1.622 -0.936 2.685", "Ga 1.622 -0.936 2.685", "Ga 0.000 1.873 2.685"]}, "run_times": ["r²SCAN relaxation of the perfect crystal, in the DFT code (4 atoms): 12 s on 8 vCPUs (AMD EPYC).", "r²SCAN relaxation of a fault, with single points of it and of the perfect crystal, in the DFT code, 2 runs (18 to 38 atoms): 34 to 127 s each on 16 vCPUs (AMD EPYC).", "a search of a guest's sites and forms on the learned potential PET-MAD (216 atoms): 148 s on 16 vCPUs (AMD EPYC).", "r²SCAN runs of the wide cell without a guest, in the DFT code, 2 runs (216 atoms): 44 to 105 s each on 16 vCPUs (AMD EPYC, Intel Xeon).", "r²SCAN relaxation and single point of a guest at one site, in the DFT code, 6 runs (216 atoms): 590 to 1,184 s each on 16 vCPUs (Intel Xeon).", "HSE06 single points on r²SCAN's structures, in the DFT code (216 atoms): 3,337 s on 32 vCPUs (Intel Xeon).", "PBEsol search for the perfect crystal's volume, in the DFT code (4 atoms): 4 s on 8 vCPUs (AMD EPYC).", "PBEsol single points on r²SCAN's structures, in the DFT code, 4 runs (216 atoms): 180 to 226 s each on 16 vCPUs (Intel Xeon 6975P-C)."]}